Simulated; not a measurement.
{"subject": "Diffusion of the Al vacancy, at charge -3, along the (01-12) twin boundary of Al2O3 (corundum)", "series": ["Vacancies, alone or with a guest, diffusing along the (01-12) twin boundary of Al2O3 (corundum), in which the moving element or its charge changes", "Diffusion of the Al vacancy, at charge -3, along grain boundaries of Al2O3 (corundum), in which the boundary changes"], "method": "Plane-wave PAW r²SCAN, at a cutoff of 540 eV, with no spin–orbit coupling, zero-point energy, tunnelling or entropy. The periodic cell has 400 sites and one defect, 10.3 Å from its images. Its size is fixed, as are the atoms at its second boundary, 17.4 Å away. The perfect crystal's cell has 270 sites, and meshes that are about as dense. A learned potential proposed the defect's forms and the hops between them, some of several atoms at once, within about 4.5 Å of the boundary. An optimiser of ours then relaxed on r²SCAN's forces the forms that might be lowest, and the forms and saddles of the lowest routes, aiming at 0.03 eV/Å, on 2 k-points and with a Gaussian smearing of 0.01 eV. Those runs had no spin. Hops in which atoms pass from site to site in a ring round the cell were left out. Each relaxed hop was traced from end to end, in steps that move no atom by more than about 0.7 Å, so a short one may have no points but its ends and its top. No frequencies were calculated. Each energy is a single point on 2 k-points, with a search for lower electronic states, extrapolated from a smearing of 0.01 eV. In the hybrids that search is the program's lighter one. The other methods are such single points on r²SCAN's deciding structures, on 2 k-points, scaled to their own volume of Al2O3: HSE06 (510 eV, lengths × 0.9986), DD-PBE0 (510 eV, lengths × 0.9956) and PBEsol (510 eV, lengths × 1.0026). Lengths, charges and moments are r²SCAN's. DD-PBE0 is a dielectric-dependent hybrid, whose share of exact exchange, 0.322, is one over r²SCAN's electronic permittivity of the host. The cell's charge is fixed, on a uniform background, with no correction for its images. Levels are means over the k-points, counted from the perfect crystal's valence edge. One with little share near the defect is the host's. The cell's charge bends the bands, and so shifts them by tenths of an eV or more. A route is a chain of hops that carries the defect on without end, at least partly along the named direction, and its migration barrier is its highest point over that defect's lowest form. Of the host's atoms only Al was sent from site to site, so forms and routes with antisites weren't sought, though any that turned up count. They could raise or lower the barrier. The clean boundary has the crystal's composition, and a strongly bound defect may mean that a real one doesn't. Each migration barrier counts from the lowest state in its own cell, so where the boundary binds the mover it can have a higher one than the crystal and still carry more.", "known_errors": "In random cases with a gap, a second search, twice as hard and on another potential, changed the easiest direction's value by 0.14 eV on average (10% of the mean value), and by over 0.1 eV in 2 of 12, and the other direction's by 0.05 eV on average (3% of the mean value), and by over 0.1 eV in 1 of 10. In tests, mostly of metals' grain boundaries, a new search in a cell of about twice the area changed the easiest direction's value by 0.15 eV on average (8% of the mean value), and by over 0.1 eV in 7 of 12, and the other direction's by 0.13 eV on average (6% of the mean value), and by over 0.1 eV in 3 of 11. One ordered boundary or interface at 0 K isn't a real one, which is more disordered and has many routes.", "lab_check": "This sort missed its lab check, of migration barriers in oxides. The mean error of r²SCAN was 2.69 eV for 6 measured activation energies, none in HfO₂ (75% of their size, with all of ours too low). Differences between movers in one oxide were off by 2.33 eV, or 166% of their measured size. A measured one can include the cost of forming the defect, which a migration barrier doesn't.", "clean_boundary": {"method": "r²SCAN", "crystal": "corundum", "disorientation_deg": 86.01, "energy_J_m2": 0.719, "excess_volume_A": -0.01, "work_of_separation_J_m2": 3.14, "roomiest_hole_radius_A": 1.93, "roomiest_hole_radius_in_the_bulk_A": 1.93, "repeat_in_coincidence_cells": 1, "found_by": "A search of 1,008 trials on interatomic potentials, ranked by the learned PET-MAD, varied the grains' slide, the boundary's number of atoms and its repeat, at the crystal's composition. r²SCAN relaxed the lowest candidates, and this is the lowest of those that ended soundly, or the simplest that ties with it."}, "gap_of_the_perfect_crystal_eV": {"r²SCAN": 7.15, "HSE06": 8.17, "DD-PBE0": 9.82, "PBEsol": 6.04}, "in_the_perfect_crystal": [{"defect": "the Al vacancy", "searched": {"PET-MAD": {"starts": 5, "forms": 5, "paths": 151}, "r²SCAN": {"forms": 5, "paths": 2, "further_tops_looked_at": 1}}, "forms": [{"form": "A", "emptiest_Al_site_before_it_was_emptied": {"neighbours_A": {"O": [1.86, 1.86, 1.86, 1.97, 1.97, 1.97]}, "next_atom_beyond_those_A": 2.65, "Voronoi_volume_A3": 7.2}, "nearest_atom_to_that_site_now_A": 1.91, "host_atoms_well_off_their_sites": 1, "levels": {"r²SCAN": {"highest_filled": {"eV": 0.77, "share_near_the_defect": 0.37}, "lowest_empty": {"eV": 7.74, "share_near_the_defect": 0.02}}, "HSE06": {"highest_filled": {"eV": 0.69, "share_near_the_defect": 0.36}, "lowest_empty": {"eV": 8.77, "share_near_the_defect": 0.02}}}, "over_the_lowest_form_eV": {"r²SCAN": 0.0}}, {"form": "B", "emptiest_Al_site_before_it_was_emptied": {"neighbours_A": {"O": [1.86, 1.86, 1.86, 1.97, 1.97, 1.97]}, "next_atom_beyond_those_A": 2.65, "Voronoi_volume_A3": 7.2}, "nearest_atom_to_that_site_now_A": 2.01, "levels": {"r²SCAN": {"highest_filled": {"eV": 1.14, "share_near_the_defect": 0.76}, "lowest_empty": {"eV": 7.71, "share_near_the_defect": 0.02}}}, "over_the_lowest_form_eV": {"r²SCAN": 0.66}}, {"form": "C", "emptiest_Al_site_before_it_was_emptied": {"neighbours_A": {"O": [1.86, 1.86, 1.86, 1.97, 1.97, 1.97]}, "next_atom_beyond_those_A": 2.65, "Voronoi_volume_A3": 7.2}, "nearest_atom_to_that_site_now_A": 2.01, "host_atoms_well_off_their_sites": 1, "levels": {"r²SCAN": {"highest_filled": {"eV": 1.11, "share_near_the_defect": 0.75}, "lowest_empty": {"eV": 7.72, "share_near_the_defect": 0.03}}}, "over_the_lowest_form_eV": {"r²SCAN": 1.96}}, {"form": "D", "emptiest_Al_site_before_it_was_emptied": {"neighbours_A": {"O": [1.86, 1.86, 1.86, 1.97, 1.97, 1.97]}, "next_atom_beyond_those_A": 2.65, "Voronoi_volume_A3": 7.2}, "nearest_atom_to_that_site_now_A": 1.68, "host_atoms_well_off_their_sites": 1, "levels": {"r²SCAN": {"highest_filled": {"eV": 0.91, "share_near_the_defect": 0.46}, "lowest_empty": {"eV": 7.73, "share_near_the_defect": 0.05}}}, "over_the_lowest_form_eV": {"r²SCAN": 1.99}}, {"form": "E", "emptiest_Al_site_before_it_was_emptied": {"neighbours_A": {"O": [1.86, 1.86, 1.86, 1.97, 1.97, 1.97]}, "next_atom_beyond_those_A": 2.65, "Voronoi_volume_A3": 7.2}, "nearest_atom_to_that_site_now_A": 2.0, "host_atoms_well_off_their_sites": 1, "levels": {"r²SCAN": {"highest_filled": {"eV": 1.16, "share_near_the_defect": 0.56}, "lowest_empty": {"eV": 7.72, "share_near_the_defect": 0.03}}}, "over_the_lowest_form_eV": {"r²SCAN": 2.33}}], "main_hops": [{"hop": 1, "between_forms": ["B", "A"], "atoms_that_move_A": [["Al", 1.88]], "Al_at_the_top": {"neighbours_A": {"O": [1.73, 1.73, 1.73]}, "next_atom_beyond_those_A": 2.69, "Voronoi_volume_A3": 8.9, "Bader_charge_e": 2.58}, "levels": {"r²SCAN": {"highest_filled": {"eV": 0.84, "share_near_the_defect": 0.76}, "lowest_empty": {"eV": 7.72, "share_near_the_defect": 0.13}}}, "top_over_its_two_ends_eV": {"r²SCAN": [1.18, 1.84]}, "top_over_the_lowest_form_eV": {"r²SCAN": 1.84}}, {"hop": 2, "between_forms": ["B", "B"], "atoms_that_move_A": [["Al", 2.39]], "Al_at_the_top": {"neighbours_A": {"O": [1.65, 1.66, 1.84]}, "next_atom_beyond_those_A": 2.41, "Voronoi_volume_A3": 8.9, "Bader_charge_e": 2.58}, "levels": {"r²SCAN": {"highest_filled": {"eV": 0.91, "share_near_the_defect": 0.73}, "lowest_empty": {"eV": 7.72, "share_near_the_defect": 0.08}}, "HSE06": {"highest_filled": {"eV": 0.83, "share_near_the_defect": 0.71}, "lowest_empty": {"eV": 8.75, "share_near_the_defect": 0.08}}}, "top_over_its_two_ends_eV": {"r²SCAN": [1.54, 1.54]}, "top_over_the_lowest_form_eV": {"r²SCAN": 2.2}}], "lowest_route_in_any_direction": {"hops_in_a_repeat": 3, "repeat_A": 5.13, "highest_hop": 2, "migration_barrier_eV": {"r²SCAN": 2.2, "HSE06": 2.2, "DD-PBE0": 2.24, "PBEsol": 2.13}}}], "at_the_boundary": [{"defect": "the Al vacancy", "searched": {"PET-MAD": {"starts": 10, "forms": 8, "paths": 158}, "r²SCAN": {"forms": 7, "paths": 4, "further_tops_looked_at": 1}}, "forms": [{"form": "A", "emptiest_Al_site_before_it_was_emptied": {"height_A": 1.0, "neighbours_A": {"O": [1.86, 1.88, 1.9, 1.95, 2.0, 2.08]}, "next_atom_beyond_those_A": 2.68, "Voronoi_volume_A3": 7.5}, "nearest_atom_to_that_site_now_A": 2.03, "levels": {"r²SCAN": {"highest_filled": {"eV": 2.1, "share_near_the_defect": 0.76}, "lowest_empty": {"eV": 6.97, "share_near_the_defect": 0.0}}, "HSE06": {"highest_filled": {"eV": 2.02, "share_near_the_defect": 0.74}, "lowest_empty": {"eV": 7.98, "share_near_the_defect": 0.0}}}, "over_the_lowest_form_eV": {"r²SCAN": 0.0}}, {"form": "B", "emptiest_Al_site_before_it_was_emptied": {"height_A": 1.0, "neighbours_A": {"O": [1.86, 1.88, 1.9, 1.95, 2.0, 2.08]}, "next_atom_beyond_those_A": 2.68, "Voronoi_volume_A3": 7.5}, "nearest_atom_to_that_site_now_A": 1.89, "host_atoms_well_off_their_sites": 1, "levels": {"r²SCAN": {"highest_filled": {"eV": 1.72, "share_near_the_defect": 0.02}, "lowest_empty": {"eV": 6.94, "share_near_the_defect": 0.0}}, "HSE06": {"highest_filled": {"eV": 1.64, "share_near_the_defect": 0.02}, "lowest_empty": {"eV": 7.96, "share_near_the_defect": 0.0}}}, "over_the_lowest_form_eV": {"r²SCAN": 0.02}}, {"form": "C", "emptiest_Al_site_before_it_was_emptied": {"height_A": 1.0, "neighbours_A": {"O": [1.86, 1.88, 1.9, 1.95, 2.0, 2.08]}, "next_atom_beyond_those_A": 2.68, "Voronoi_volume_A3": 7.5}, "nearest_atom_to_that_site_now_A": 1.7, "host_atoms_well_off_their_sites": 1, "levels": {"r²SCAN": {"highest_filled": {"eV": 1.91, "share_near_the_defect": 0.63}, "lowest_empty": {"eV": 6.93, "share_near_the_defect": 0.0}}}, "over_the_lowest_form_eV": {"r²SCAN": 0.35}}, {"form": "D", "emptiest_Al_site_before_it_was_emptied": {"height_A": 2.45, "neighbours_A": {"O": [1.85, 1.85, 1.86, 1.95, 1.95, 1.97]}, "next_atom_beyond_those_A": 2.68, "Voronoi_volume_A3": 7.1}, "nearest_atom_to_that_site_now_A": 1.97, "levels": {"r²SCAN": {"highest_filled": {"eV": 2.05, "share_near_the_defect": 0.74}, "lowest_empty": {"eV": 6.95, "share_near_the_defect": 0.0}}}, "over_the_lowest_form_eV": {"r²SCAN": 0.71}}, {"form": "E", "emptiest_Al_site_before_it_was_emptied": {"height_A": 1.0, "neighbours_A": {"O": [1.86, 1.88, 1.9, 1.95, 2.0, 2.08]}, "next_atom_beyond_those_A": 2.68, "Voronoi_volume_A3": 7.5}, "nearest_atom_to_that_site_now_A": 1.91, "host_atoms_well_off_their_sites": 2, "levels": {"r²SCAN": {"highest_filled": {"eV": 2.03, "share_near_the_defect": 0.01}, "lowest_empty": {"eV": 6.92, "share_near_the_defect": 0.0}}}, "over_the_lowest_form_eV": {"r²SCAN": 0.72}}, {"form": "F", "emptiest_Al_site_before_it_was_emptied": {"height_A": 2.45, "neighbours_A": {"O": [1.85, 1.85, 1.86, 1.95, 1.95, 1.97]}, "next_atom_beyond_those_A": 2.68, "Voronoi_volume_A3": 7.1}, "nearest_atom_to_that_site_now_A": 1.82, "host_atoms_well_off_their_sites": 1, "levels": {"r²SCAN": {"highest_filled": {"eV": 1.9, "share_near_the_defect": 0.72}, "lowest_empty": {"eV": 6.99, "share_near_the_defect": 0.0}}}, "over_the_lowest_form_eV": {"r²SCAN": 1.17}}, {"form": "G", "emptiest_Al_site_before_it_was_emptied": {"height_A": 2.45, "neighbours_A": {"O": [1.85, 1.85, 1.86, 1.95, 1.95, 1.97]}, "next_atom_beyond_those_A": 2.68, "Voronoi_volume_A3": 7.1}, "nearest_atom_to_that_site_now_A": 1.78, "host_atoms_well_off_their_sites": 1, "levels": {"r²SCAN": {"highest_filled": {"eV": 1.86, "share_near_the_defect": 0.29}, "lowest_empty": {"eV": 6.98, "share_near_the_defect": 0.0}}}, "over_the_lowest_form_eV": {"r²SCAN": 1.47}}], "main_hops": [{"hop": 1, "between_forms": ["A", "C"], "atoms_that_move_A": [["Al", 1.42]], "Al_at_the_top": {"height_A": 0.33, "neighbours_A": {"O": [1.71, 1.78, 1.82]}, "next_atom_beyond_those_A": 2.27, "Voronoi_volume_A3": 8.7, "Bader_charge_e": 2.58}, "levels": {"r²SCAN": {"highest_filled": {"eV": 1.95, "share_near_the_defect": 0.76}, "lowest_empty": {"eV": 6.95, "share_near_the_defect": 0.0}}}, "top_over_its_two_ends_eV": {"r²SCAN": [0.69, 0.34]}, "top_over_the_lowest_form_eV": {"r²SCAN": 0.69}}, {"hop": 2, "between_forms": ["E", "B"], "atoms_that_move_A": [["Al", 1.07]], "Al_at_the_top": {"height_A": 0.32, "neighbours_A": {"O": [1.8, 1.83, 1.88, 2.02, 2.24, 2.28]}, "next_atom_beyond_those_A": 2.68, "Voronoi_volume_A3": 7.9, "Bader_charge_e": 2.59}, "levels": {"r²SCAN": {"highest_filled": {"eV": 1.85, "share_near_the_defect": 0.7}, "lowest_empty": {"eV": 6.93, "share_near_the_defect": 0.0}}}, "top_over_its_two_ends_eV": {"r²SCAN": [0.02, 0.72]}, "top_over_the_lowest_form_eV": {"r²SCAN": 0.74}}, {"hop": 3, "between_forms": ["C", "A"], "atoms_that_move_A": [["Al", 1.6]], "Al_at_the_top": {"height_A": 0.54, "neighbours_A": {"O": [1.69, 1.8, 1.97, 2.14]}, "next_atom_beyond_those_A": 2.32, "Voronoi_volume_A3": 8.6, "Bader_charge_e": 2.58}, "levels": {"r²SCAN": {"highest_filled": {"eV": 1.89, "share_near_the_defect": 0.74}, "lowest_empty": {"eV": 6.93, "share_near_the_defect": 0.0}}, "HSE06": {"highest_filled": {"eV": 1.82, "share_near_the_defect": 0.73}, "lowest_empty": {"eV": 7.94, "share_near_the_defect": 0.0}}}, "top_over_its_two_ends_eV": {"r²SCAN": [0.5, 0.85]}, "top_over_the_lowest_form_eV": {"r²SCAN": 0.85}}, {"hop": 4, "between_forms": ["B", "E"], "atoms_that_move_A": [["Al", 1.36]], "Al_at_the_top": {"height_A": 0.76, "neighbours_A": {"O": [1.7, 1.73, 1.75]}, "next_atom_beyond_those_A": 2.2, "Voronoi_volume_A3": 8.5, "Bader_charge_e": 2.58}, "levels": {"r²SCAN": {"highest_filled": {"eV": 1.94, "share_near_the_defect": 0.15}, "lowest_empty": {"eV": 6.92, "share_near_the_defect": 0.0}}, "HSE06": {"highest_filled": {"eV": 1.86, "share_near_the_defect": 0.15}, "lowest_empty": {"eV": 7.94, "share_near_the_defect": 0.0}}}, "top_over_its_two_ends_eV": {"r²SCAN": [0.96, 0.26]}, "top_over_the_lowest_form_eV": {"r²SCAN": 0.98}}], "lowest_route_along_[2-1-10]": {"hops_in_a_repeat": 4, "repeat_A": {"[2-1-10]": 4.76, "[01-1-1]": 0.0}, "highest_hop": 3, "migration_barrier_eV": {"r²SCAN": 0.85, "HSE06": 0.86, "DD-PBE0": 0.87, "PBEsol": 0.79}}, "lowest_route_along_[01-1-1]": {"hops_in_a_repeat": 4, "repeat_A": {"[2-1-10]": 0.0, "[01-1-1]": 5.13}, "highest_hop": 4, "migration_barrier_eV": {"r²SCAN": 0.98, "HSE06": 0.99, "DD-PBE0": 1.03, "PBEsol": 1.01}}}], "result": {"in the perfect crystal": {"migration_barrier_eV": {"r²SCAN": 2.2, "HSE06": 2.2, "DD-PBE0": 2.24, "PBEsol": 2.13}}, "along [2-1-10]": {"migration_barrier_eV": {"r²SCAN": 0.85, "HSE06": 0.86, "DD-PBE0": 0.87, "PBEsol": 0.79}}, "along [01-1-1]": {"migration_barrier_eV": {"r²SCAN": 0.98, "HSE06": 0.99, "DD-PBE0": 1.03, "PBEsol": 1.01}}, "easiest_direction_less_the_perfect_crystal_eV": {"r²SCAN": -1.35, "HSE06": -1.34, "DD-PBE0": -1.37, "PBEsol": -1.33}, "agreement": "The methods agree on the sign. In r²SCAN, HSE06, DD-PBE0 and PBEsol the migration barrier is lower along the boundary. They span 0.04 eV, or 3% of the largest. A charged cell gives no segregation energy, so this doesn't say whether the boundary carries more or less than the crystal. A barrier can be higher only because the defect is bound.", "log10_rates": {"about": "The common logarithm of (kT/h) exp(−E/kT), per second, with that migration barrier as E. The prefactor is assumed, and entropies and correlation are left out, so it may be off by a few powers of ten. It's for a defect that is already there.", "at_400_C": {"easiest direction": {"r²SCAN": 6.8, "HSE06": 6.7, "DD-PBE0": 6.6, "PBEsol": 7.2, "spread": 0.6}, "perfect crystal": {"r²SCAN": -3.3, "HSE06": -3.3, "DD-PBE0": -3.6, "PBEsol": -2.8, "spread": 0.8}}, "at_1000_C": {"easiest direction": {"r²SCAN": 10.1, "HSE06": 10.0, "DD-PBE0": 10.0, "PBEsol": 10.3, "spread": 0.3}, "perfect crystal": {"r²SCAN": 4.7, "HSE06": 4.7, "DD-PBE0": 4.6, "PBEsol": 5.0, "spread": 0.4}}}}, "structures": {"of": "the Al vacancy, at the boundary, relaxed in r²SCAN", "cell_A": [[9.519, 5.1299, 0.0], [0.0, 10.2597, 0.0], [0.0, 0.0, 34.7817]], "boundary_at_z_A": 17.39, "symbols": "O O O O O O O O O O O O O O O O O O O O O O O O O O O O O O O O Al Al Al Al Al Al Al Al Al Al Al Al Al Al Al Al O O O O O O O O O O O O O O O O O O O O O O O O O O O O O O O O O O O O O O O O O O O O O O O O O O O O O O O O O O O O O O O O O O O O O O O O O O O O O O O O O O O O O O O O O O O O O O O O O O O O O O O O O O O O O O O O O O O O O O O O O O O O O O O O O O O O O O O O O O O O O O O O O O O O O O O O O O O O O O O O O O O O O O O O O O O O O O O O O O O O O O O O O O O O O O O O O O O O O O O O O O O O O O O O Al Al Al Al Al Al Al Al Al Al Al Al Al Al Al Al Al Al Al Al Al Al Al Al Al Al Al Al Al Al Al Al Al Al Al Al Al Al Al Al Al Al Al Al Al Al Al Al Al Al Al Al Al Al Al Al Al Al Al Al Al Al Al Al Al Al Al Al Al Al Al Al Al Al Al Al Al Al Al Al Al Al Al Al Al Al Al Al Al Al Al Al Al Al Al Al Al Al Al Al Al Al Al Al Al Al Al Al Al Al Al Al Al Al Al Al Al Al Al Al Al Al Al Al Al Al Al Al Al Al Al Al Al Al Al Al Al Al Al Al Al Al Al", "lowest_form_A": [[0.5, 3.77, 0.65], [4.26, 1.21, 0.65], [2.63, 4.59, 1.75], [2.13, 2.02, 1.75], [4.51, 2.02, 33.03], [0.25, 4.59, 33.03], [2.88, 3.77, 34.13], [1.88, 1.21, 34.13], [0.5, 8.9, 0.65], [4.26, 6.34, 0.65], [2.63, 9.72, 1.75], [2.13, 7.15, 1.75], [4.51, 7.15, 33.03], [0.25, 9.72, 33.03], [2.88, 8.9, 34.13], [1.88, 6.34, 34.13], [5.26, 8.9, 0.65], [9.02, 6.34, 0.65], [7.39, 9.72, 1.75], [6.89, 7.15, 1.75], [9.27, 7.15, 33.03], [5.01, 9.72, 33.03], [7.64, 8.9, 34.13], [6.64, 6.34, 34.13], [5.26, 14.03, 0.65], [9.02, 11.47, 0.65], [7.39, 14.85, 1.75], [6.89, 12.28, 1.75], [9.27, 12.28, 33.03], [5.01, 14.85, 33.03], [7.64, 14.03, 34.13], [6.64, 11.47, 34.13], [3.55, 3.13, 1.0], [1.21, 0.56, 1.0], [3.59, 0.56, 33.78], [1.17, 3.13, 33.78], [3.55, 8.26, 1.0], [1.21, 5.69, 1.0], [3.59, 5.69, 33.78], [1.17, 8.26, 33.78], [8.31, 8.26, 1.0], [5.97, 5.69, 1.0], [8.35, 5.69, 33.78], [5.93, 8.26, 33.78], [8.31, 13.39, 1.0], [5.97, 10.82, 1.0], [8.35, 10.82, 33.78], [5.93, 13.39, 33.78], [0.46, 0.1, 2.78], [4.3, 2.66, 2.78], [2.84, 0.97, 4.14], [1.92, 3.53, 4.14], [0.27, 1.65, 5.19], [4.49, 4.21, 5.19], [1.91, 4.88, 6.26], [2.85, 2.32, 6.26], [4.3, 0.61, 7.61], [0.46, 3.17, 7.61], [2.11, 1.29, 8.66], [2.65, 3.86, 8.66], [0.47, 4.53, 9.73], [4.3, 1.96, 9.74], [2.84, 0.25, 11.08], [1.93, 2.81, 11.07], [4.49, 3.49, 12.16], [0.27, 0.94, 12.13], [1.91, 4.18, 13.18], [2.84, 1.59, 13.22], [4.34, 5.08, 14.56], [0.41, 2.54, 14.46], [2.24, 0.43, 15.61], [2.73, 3.23, 15.52], [4.27, 1.36, 16.74], [0.43, 4.1, 16.76], [1.94, 1.18, 18.22], [2.87, 3.88, 18.05], [0.24, 3.08, 19.16], [4.52, 0.53, 19.16], [2.83, 2.48, 20.24], [1.92, 5.02, 20.2], [0.46, 1.59, 21.58], [4.3, 4.16, 21.57], [2.65, 0.93, 22.66], [2.11, 3.5, 22.65], [4.3, 2.81, 23.7], [0.45, 0.24, 23.71], [1.91, 1.95, 25.05], [2.84, 4.52, 25.05], [4.49, 1.28, 26.12], [0.27, 3.85, 26.12], [2.84, 3.17, 27.18], [1.92, 0.6, 27.18], [0.46, 2.32, 28.52], [4.29, 4.88, 28.52], [2.11, 4.2, 29.59], [2.65, 1.64, 29.59], [4.3, 3.53, 30.64], [0.46, 0.96, 30.64], [1.92, 2.66, 32.0], [2.84, 0.1, 32.0], [0.46, 5.23, 2.78], [4.3, 7.8, 2.78], [2.84, 6.1, 4.14], [1.92, 8.66, 4.14], [0.27, 6.78, 5.19], [4.49, 9.34, 5.19], [1.91, 10.01, 6.26], [2.85, 7.45, 6.26], [4.31, 5.74, 7.61], [0.46, 8.3, 7.61], [2.11, 6.42, 8.66], [2.65, 8.99, 8.67], [0.47, 9.65, 9.74], [4.3, 7.09, 9.74], [2.84, 5.39, 11.08], [1.93, 7.95, 11.08], [4.5, 8.63, 12.16], [0.26, 6.08, 12.15], [1.92, 9.28, 13.21], [2.84, 6.73, 13.21], [4.37, 10.14, 14.57], [0.45, 7.6, 14.58], [2.14, 5.68, 15.62], [2.64, 8.19, 15.63], [4.28, 6.47, 16.74], [0.5, 9.02, 16.72], [1.88, 6.47, 18.05], [2.89, 8.99, 18.06], [0.25, 8.24, 19.15], [4.5, 5.66, 19.17], [2.83, 7.57, 20.21], [1.94, 10.11, 20.3], [0.46, 6.72, 21.56], [4.3, 9.28, 21.58], [2.65, 6.06, 22.64], [2.11, 8.61, 22.66], [4.31, 7.94, 23.7], [0.45, 5.37, 23.7], [1.91, 7.08, 25.05], [2.84, 9.65, 25.05], [4.49, 6.41, 26.12], [0.27, 8.98, 26.12], [2.84, 8.3, 27.18], [1.92, 5.73, 27.18], [0.46, 7.44, 28.52], [4.29, 10.01, 28.52], [2.11, 9.34, 29.59], [2.65, 6.77, 29.59], [4.3, 8.66, 30.64], [0.46, 6.09, 30.64], [1.92, 7.79, 32.0], [2.84, 5.23, 32.0], [5.22, 5.23, 2.78], [9.06, 7.8, 2.78], [7.6, 6.1, 4.14], [6.68, 8.66, 4.14], [5.03, 6.78, 5.19], [9.25, 9.34, 5.19], [6.67, 10.01, 6.27], [7.61, 7.45, 6.27], [9.06, 5.74, 7.61], [5.22, 8.3, 7.61], [6.87, 6.42, 8.67], [7.41, 8.99, 8.67], [5.23, 9.65, 9.74], [9.05, 7.09, 9.73], [7.59, 5.38, 11.08], [6.68, 7.95, 11.08], [9.24, 8.65, 12.09], [5.03, 6.06, 12.14], [6.7, 9.28, 13.22], [7.61, 6.72, 13.22], [9.06, 10.19, 14.59], [5.22, 7.59, 14.59], [6.85, 5.65, 15.6], [7.39, 8.24, 15.64], [8.88, 6.35, 16.76], [5.26, 9.04, 16.74], [6.62, 6.47, 18.07], [7.61, 9.05, 18.06], [5.0, 8.23, 19.18], [9.26, 5.66, 19.2], [7.58, 7.6, 20.22], [6.69, 10.16, 20.2], [5.22, 6.72, 21.57], [9.06, 9.28, 21.57], [7.41, 6.06, 22.64], [6.87, 8.62, 22.64], [9.06, 7.94, 23.7], [5.21, 5.38, 23.7], [6.68, 7.08, 25.04], [7.6, 9.65, 25.04], [9.25, 6.41, 26.12], [5.03, 8.98, 26.12], [7.6, 8.3, 27.18], [6.68, 5.73, 27.18], [5.22, 7.44, 28.52], [9.05, 10.01, 28.52], [6.87, 9.34, 29.59], [7.41, 6.77, 29.59], [9.06, 8.66, 30.64], [5.22, 6.09, 30.64], [6.68, 7.79, 32.0], [7.6, 5.23, 32.0], [5.22, 10.36, 2.78], [9.06, 12.92, 2.78], [7.6, 11.23, 4.14], [6.68, 13.79, 4.14], [5.03, 11.91, 5.19], [9.25, 14.47, 5.19], [6.67, 15.14, 6.27], [7.61, 12.58, 6.26], [9.06, 10.87, 7.61], [5.22, 13.43, 7.61], [6.87, 11.55, 8.67], [7.41, 14.12, 8.67], [5.22, 14.78, 9.74], [9.05, 12.22, 9.74], [7.59, 10.52, 11.08], [6.68, 13.08, 11.08], [9.25, 13.76, 12.15], [5.03, 11.19, 12.15], [6.68, 14.41, 13.21], [7.59, 11.86, 13.22], [9.07, 15.29, 14.58], [5.2, 12.72, 14.6], [6.89, 10.8, 15.64], [7.38, 13.38, 15.62], [9.0, 11.68, 16.74], [5.25, 14.18, 16.74], [6.63, 11.62, 18.05], [7.62, 14.16, 18.06], [5.0, 13.37, 19.16], [9.26, 10.8, 19.16], [7.58, 12.72, 20.2], [6.69, 15.28, 20.21], [5.22, 11.85, 21.57], [9.05, 14.41, 21.58], [7.41, 11.18, 22.63], [6.86, 13.75, 22.64], [9.06, 13.06, 23.7], [5.22, 10.5, 23.7], [6.67, 12.21, 25.04], [7.6, 14.78, 25.04], [9.25, 11.54, 26.12], [5.03, 14.11, 26.12], [7.6, 13.43, 27.18], [6.68, 10.86, 27.18], [5.22, 12.57, 28.52], [9.05, 15.14, 28.52], [6.87, 14.46, 29.59], [7.41, 11.9, 29.59], [9.06, 13.79, 30.64], [5.22, 11.22, 30.64], [6.68, 12.92, 32.0], [7.6, 10.36, 32.0], [1.18, 3.45, 2.46], [3.58, 0.88, 2.46], [1.19, 0.19, 4.51], [3.57, 2.76, 4.51], [1.19, 3.09, 5.94], [3.57, 0.52, 5.94], [1.19, 4.97, 8.0], [3.57, 2.4, 8.0], [3.57, 0.16, 9.42], [1.19, 2.73, 9.42], [3.56, 2.03, 11.49], [1.19, 4.62, 11.49], [3.55, 4.92, 12.92], [1.19, 2.39, 12.89], [3.42, 1.7, 15.04], [1.18, 4.09, 15.07], [3.54, 4.56, 16.38], [1.15, 4.5, 18.34], [3.52, 1.96, 18.32], [1.22, 1.63, 19.83], [3.55, 4.22, 19.82], [1.19, 4.92, 21.86], [3.57, 2.36, 21.89], [1.19, 2.04, 23.3], [3.57, 4.6, 23.3], [3.57, 2.72, 25.37], [1.19, 0.16, 25.37], [1.19, 2.39, 26.79], [3.57, 4.96, 26.79], [3.57, 3.08, 28.85], [1.19, 0.52, 28.85], [3.57, 0.19, 30.28], [1.19, 2.75, 30.28], [3.56, 3.45, 32.33], [1.2, 0.88, 32.33], [1.18, 8.58, 2.46], [3.58, 6.01, 2.46], [1.19, 5.32, 4.51], [3.57, 7.89, 4.51], [1.19, 8.22, 5.94], [3.57, 5.65, 5.94], [1.19, 10.1, 8.0], [3.57, 7.53, 8.0], [3.57, 5.29, 9.42], [1.19, 7.86, 9.42], [3.57, 7.17, 11.49], [1.2, 9.74, 11.49], [3.58, 10.07, 12.94], [1.19, 7.5, 12.91], [3.58, 6.79, 14.94], [1.2, 9.42, 14.97], [1.21, 7.11, 16.37], [3.54, 9.67, 16.35], [1.19, 9.76, 18.29], [3.59, 7.13, 18.37], [1.19, 6.8, 19.8], [3.54, 9.37, 19.83], [1.18, 10.04, 21.91], [3.57, 7.49, 21.87], [1.18, 7.16, 23.3], [3.58, 9.73, 23.3], [3.57, 7.85, 25.37], [1.19, 5.28, 25.37], [1.19, 7.52, 26.79], [3.57, 10.09, 26.79], [3.57, 8.21, 28.85], [1.19, 5.65, 28.85], [3.57, 5.32, 30.28], [1.19, 7.88, 30.28], [3.56, 8.58, 32.33], [1.2, 6.01, 32.33], [5.94, 8.58, 2.46], [8.33, 6.01, 2.46], [5.95, 5.32, 4.51], [8.33, 7.89, 4.51], [5.95, 8.22, 5.94], [8.33, 5.65, 5.94], [5.95, 10.1, 8.0], [8.33, 7.53, 8.0], [8.33, 5.29, 9.42], [5.95, 7.86, 9.42], [8.33, 7.18, 11.49], [5.96, 9.73, 11.49], [8.35, 10.06, 12.92], [5.97, 7.48, 12.92], [8.48, 6.83, 15.03], [5.96, 9.36, 14.95], [6.0, 7.09, 16.37], [8.3, 9.72, 16.39], [5.91, 9.68, 18.38], [8.41, 7.08, 18.3], [5.97, 6.81, 19.82], [8.32, 9.35, 19.81], [5.95, 10.06, 21.87], [8.33, 7.49, 21.87], [5.95, 7.16, 23.3], [8.33, 9.73, 23.3], [8.33, 7.85, 25.37], [5.95, 5.29, 25.37], [5.95, 7.52, 26.79], [8.33, 10.09, 26.79], [8.33, 8.21, 28.85], [5.95, 5.65, 28.85], [8.33, 5.32, 30.28], [5.95, 7.88, 30.28], [8.32, 8.58, 32.33], [5.95, 6.01, 32.33], [5.94, 13.71, 2.46], [8.33, 11.14, 2.46], [5.95, 10.45, 4.51], [8.33, 13.02, 4.51], [5.95, 13.35, 5.94], [8.33, 10.78, 5.94], [5.95, 15.22, 8.0], [8.33, 12.66, 8.0], [8.33, 10.42, 9.43], [5.95, 12.99, 9.42], [8.32, 12.3, 11.49], [5.95, 14.86, 11.49], [8.33, 15.22, 12.92], [5.93, 12.62, 12.93], [8.34, 11.95, 14.95], [5.93, 14.5, 14.94], [5.94, 12.26, 16.37], [8.3, 14.86, 16.4], [5.92, 14.82, 18.38], [8.35, 12.27, 18.37], [5.94, 11.94, 19.81], [8.34, 14.49, 19.82], [5.95, 15.19, 21.87], [8.33, 12.62, 21.87], [5.94, 12.29, 23.3], [8.32, 14.85, 23.3], [8.33, 12.98, 25.37], [5.95, 10.42, 25.37], [5.95, 12.65, 26.79], [8.33, 15.22, 26.79], [8.33, 13.34, 28.85], [5.95, 10.78, 28.85], [8.33, 10.45, 30.28], [5.95, 13.01, 30.28], [8.32, 13.71, 32.33], [5.95, 11.14, 32.33]], "top_of_the_easiest_route_A": [[0.5, 3.77, 0.65], [4.26, 1.21, 0.65], [2.63, 4.59, 1.75], [2.13, 2.02, 1.75], [4.51, 2.02, 33.03], [0.25, 4.59, 33.03], [2.88, 3.77, 34.13], [1.88, 1.21, 34.13], [0.5, 8.9, 0.65], [4.26, 6.34, 0.65], [2.63, 9.72, 1.75], [2.13, 7.15, 1.75], [4.51, 7.15, 33.03], [0.25, 9.72, 33.03], [2.88, 8.9, 34.13], [1.88, 6.34, 34.13], [5.26, 8.9, 0.65], [9.02, 6.34, 0.65], [7.39, 9.72, 1.75], [6.89, 7.15, 1.75], [9.27, 7.15, 33.03], [5.01, 9.72, 33.03], [7.64, 8.9, 34.13], [6.64, 6.34, 34.13], [5.26, 14.03, 0.65], [9.02, 11.47, 0.65], [7.39, 14.85, 1.75], [6.89, 12.28, 1.75], [9.27, 12.28, 33.03], [5.01, 14.85, 33.03], [7.64, 14.03, 34.13], [6.64, 11.47, 34.13], [3.55, 3.13, 1.0], [1.21, 0.56, 1.0], [3.59, 0.56, 33.78], [1.17, 3.13, 33.78], [3.55, 8.26, 1.0], [1.21, 5.69, 1.0], [3.59, 5.69, 33.78], [1.17, 8.26, 33.78], [8.31, 8.26, 1.0], [5.97, 5.69, 1.0], [8.35, 5.69, 33.78], [5.93, 8.26, 33.78], [8.31, 13.39, 1.0], [5.97, 10.82, 1.0], [8.35, 10.82, 33.78], [5.93, 13.39, 33.78], [0.46, 0.1, 2.78], [4.3, 2.67, 2.78], [2.84, 0.97, 4.14], [1.92, 3.54, 4.14], [0.27, 1.65, 5.19], [4.49, 4.22, 5.19], [1.92, 4.89, 6.26], [2.85, 2.33, 6.26], [4.31, 0.62, 7.6], [0.46, 3.18, 7.6], [2.12, 1.3, 8.66], [2.66, 3.87, 8.66], [0.48, 4.55, 9.73], [4.3, 1.97, 9.73], [2.84, 0.26, 11.07], [1.94, 2.83, 11.07], [4.5, 3.52, 12.13], [0.28, 0.95, 12.13], [1.93, 4.19, 13.19], [2.85, 1.61, 13.18], [4.32, 5.06, 14.57], [0.42, 2.56, 14.47], [2.17, 0.61, 15.66], [2.72, 3.16, 15.53], [4.25, 1.28, 16.59], [0.49, 3.96, 16.72], [1.79, 1.15, 18.18], [2.74, 3.87, 17.92], [0.25, 3.08, 19.14], [4.6, 0.41, 19.17], [2.76, 2.5, 20.35], [1.92, 5.01, 20.16], [0.46, 1.56, 21.59], [4.28, 4.14, 21.6], [2.64, 0.91, 22.67], [2.09, 3.5, 22.7], [4.3, 2.79, 23.72], [0.44, 0.22, 23.71], [1.91, 1.94, 25.06], [2.84, 4.51, 25.06], [4.49, 1.27, 26.12], [0.26, 3.84, 26.12], [2.83, 3.16, 27.18], [1.92, 0.59, 27.18], [0.46, 2.31, 28.52], [4.29, 4.87, 28.52], [2.11, 4.2, 29.59], [2.65, 1.64, 29.59], [4.3, 3.52, 30.64], [0.46, 0.96, 30.64], [1.92, 2.66, 32.0], [2.84, 0.1, 32.0], [0.46, 5.23, 2.78], [4.3, 7.8, 2.78], [2.84, 6.1, 4.14], [1.92, 8.66, 4.14], [0.27, 6.78, 5.19], [4.49, 9.35, 5.19], [1.92, 10.02, 6.26], [2.85, 7.46, 6.26], [4.31, 5.75, 7.6], [0.46, 8.31, 7.6], [2.12, 6.44, 8.66], [2.65, 9.0, 8.66], [0.47, 9.67, 9.73], [4.3, 7.1, 9.73], [2.84, 5.4, 11.07], [1.93, 7.97, 11.08], [4.5, 8.64, 12.12], [0.28, 6.09, 12.15], [1.91, 9.32, 13.22], [2.85, 6.76, 13.21], [4.33, 10.15, 14.49], [0.45, 7.62, 14.6], [2.13, 5.69, 15.6], [2.63, 8.28, 15.63], [4.25, 6.48, 16.72], [0.49, 9.04, 16.74], [1.86, 6.49, 18.04], [2.87, 8.99, 18.07], [0.23, 8.21, 19.16], [4.46, 5.62, 19.12], [2.82, 7.57, 20.2], [1.92, 10.1, 20.26], [0.45, 6.7, 21.56], [4.29, 9.26, 21.58], [2.63, 6.04, 22.63], [2.1, 8.6, 22.65], [4.3, 7.92, 23.7], [0.44, 5.37, 23.7], [1.91, 7.07, 25.05], [2.84, 9.63, 25.05], [4.49, 6.41, 26.12], [0.26, 8.97, 26.12], [2.83, 8.29, 27.18], [1.92, 5.72, 27.18], [0.46, 7.44, 28.52], [4.29, 10.0, 28.52], [2.11, 9.33, 29.59], [2.65, 6.77, 29.59], [4.3, 8.65, 30.64], [0.46, 6.09, 30.64], [1.92, 7.79, 32.0], [2.84, 5.23, 32.0], [5.22, 5.23, 2.78], [9.06, 7.8, 2.78], [7.6, 6.1, 4.14], [6.68, 8.66, 4.14], [5.03, 6.78, 5.19], [9.25, 9.35, 5.19], [6.68, 10.02, 6.26], [7.61, 7.46, 6.26], [9.07, 5.75, 7.6], [5.22, 8.31, 7.6], [6.87, 6.43, 8.66], [7.42, 9.0, 8.66], [5.23, 9.67, 9.73], [9.06, 7.1, 9.73], [7.6, 5.4, 11.07], [6.69, 7.96, 11.07], [9.25, 8.67, 12.1], [5.03, 6.08, 12.14], [6.69, 9.3, 13.21], [7.62, 6.74, 13.21], [9.06, 10.2, 14.58], [5.21, 7.61, 14.58], [6.86, 5.68, 15.6], [7.39, 8.25, 15.62], [8.93, 6.41, 16.76], [5.26, 9.03, 16.73], [6.62, 6.45, 18.06], [7.63, 9.04, 18.04], [5.0, 8.16, 19.15], [9.23, 5.63, 19.22], [7.59, 7.57, 20.2], [6.74, 10.11, 20.21], [5.21, 6.7, 21.57], [9.07, 9.26, 21.56], [7.4, 6.04, 22.64], [6.87, 8.6, 22.63], [9.05, 7.92, 23.7], [5.21, 5.37, 23.71], [6.67, 7.07, 25.05], [7.6, 9.64, 25.04], [9.24, 6.4, 26.12], [5.03, 8.97, 26.12], [7.59, 8.29, 27.18], [6.68, 5.72, 27.18], [5.22, 7.44, 28.52], [9.05, 10.0, 28.52], [6.87, 9.33, 29.59], [7.41, 6.77, 29.59], [9.06, 8.65, 30.64], [5.22, 6.09, 30.64], [6.68, 7.79, 32.0], [7.6, 5.23, 32.0], [5.22, 10.36, 2.78], [9.06, 12.93, 2.78], [7.6, 11.23, 4.14], [6.68, 13.8, 4.14], [5.03, 11.91, 5.19], [9.25, 14.48, 5.19], [6.68, 15.15, 6.26], [7.61, 12.59, 6.26], [9.07, 10.88, 7.6], [5.22, 13.44, 7.6], [6.88, 11.56, 8.66], [7.41, 14.13, 8.66], [5.23, 14.8, 9.73], [9.06, 12.24, 9.74], [7.6, 10.53, 11.08], [6.7, 13.09, 11.08], [9.25, 13.78, 12.15], [5.04, 11.21, 12.11], [6.69, 14.44, 13.2], [7.61, 11.88, 13.21], [9.09, 15.32, 14.58], [5.23, 12.75, 14.53], [6.88, 10.82, 15.62], [7.38, 13.39, 15.63], [9.01, 11.63, 16.74], [5.24, 14.17, 16.73], [6.63, 11.62, 18.04], [7.62, 14.17, 18.06], [5.08, 13.46, 19.25], [9.25, 10.79, 19.15], [7.57, 12.7, 20.19], [6.69, 15.31, 20.23], [5.21, 11.82, 21.57], [9.04, 14.38, 21.58], [7.4, 11.17, 22.63], [6.86, 13.73, 22.63], [9.05, 13.05, 23.7], [5.21, 10.48, 23.7], [6.67, 12.2, 25.05], [7.59, 14.76, 25.05], [9.24, 11.53, 26.12], [5.03, 14.1, 26.12], [7.59, 13.42, 27.18], [6.68, 10.85, 27.18], [5.22, 12.57, 28.52], [9.05, 15.13, 28.52], [6.87, 14.46, 29.59], [7.41, 11.9, 29.59], [9.06, 13.78, 30.64], [5.22, 11.22, 30.64], [6.68, 12.92, 32.0], [7.6, 10.36, 32.0], [1.19, 3.45, 2.45], [3.58, 0.88, 2.45], [1.19, 0.2, 4.51], [3.57, 2.76, 4.51], [1.19, 3.09, 5.93], [3.57, 0.53, 5.93], [1.19, 4.98, 7.99], [3.58, 2.41, 7.99], [3.58, 0.17, 9.41], [1.19, 2.74, 9.41], [3.58, 2.06, 11.47], [1.2, 4.63, 11.48], [3.58, 4.95, 12.91], [1.2, 2.39, 12.88], [3.63, 1.64, 14.88], [1.16, 4.2, 14.96], [3.56, 4.61, 16.39], [1.13, 4.58, 18.38], [1.98, 2.18, 16.85], [1.29, 1.65, 19.85], [3.54, 4.03, 19.72], [1.21, 4.89, 21.85], [3.56, 2.36, 21.91], [1.18, 2.02, 23.31], [3.56, 4.59, 23.3], [3.56, 2.71, 25.37], [1.18, 0.14, 25.37], [1.19, 2.38, 26.79], [3.56, 4.95, 26.79], [3.57, 3.08, 28.85], [1.18, 0.51, 28.85], [3.57, 0.18, 30.27], [1.19, 2.75, 30.27], [3.56, 3.44, 32.33], [1.2, 0.88, 32.32], [1.18, 8.58, 2.45], [3.58, 6.01, 2.45], [1.19, 5.33, 4.51], [3.57, 7.89, 4.51], [1.19, 8.22, 5.93], [3.57, 5.66, 5.93], [1.19, 10.11, 7.99], [3.58, 7.54, 7.99], [3.58, 5.3, 9.41], [1.2, 7.87, 9.41], [3.57, 7.18, 11.48], [1.19, 9.75, 11.48], [3.57, 10.06, 12.86], [1.19, 7.53, 12.93], [3.57, 6.85, 14.95], [1.21, 9.45, 15.0], [1.2, 7.15, 16.39], [3.56, 9.78, 16.5], [1.14, 9.7, 18.41], [3.58, 7.1, 18.41], [1.19, 6.79, 19.83], [3.56, 9.4, 19.82], [1.18, 10.04, 21.9], [3.56, 7.48, 21.87], [1.17, 7.14, 23.3], [3.57, 9.71, 23.3], [3.56, 7.84, 25.36], [1.18, 5.27, 25.36], [1.19, 7.51, 26.78], [3.56, 10.08, 26.79], [3.57, 8.2, 28.85], [1.18, 5.64, 28.85], [3.57, 5.31, 30.27], [1.19, 7.88, 30.27], [3.56, 8.57, 32.32], [1.2, 6.01, 32.32], [5.94, 8.58, 2.45], [8.34, 6.01, 2.45], [5.95, 5.33, 4.51], [8.33, 7.89, 4.51], [5.95, 8.22, 5.93], [8.33, 5.66, 5.93], [5.95, 10.1, 7.99], [8.34, 7.54, 7.99], [8.33, 5.31, 9.41], [5.96, 7.87, 9.41], [8.33, 7.19, 11.48], [5.96, 9.74, 11.48], [8.34, 10.08, 12.91], [5.97, 7.5, 12.91], [8.45, 6.84, 15.02], [5.93, 9.38, 14.95], [5.99, 7.12, 16.4], [8.3, 9.69, 16.4], [5.92, 9.65, 18.43], [8.39, 7.05, 18.37], [5.95, 6.77, 19.83], [8.33, 9.33, 19.82], [5.95, 10.05, 21.84], [8.33, 7.46, 21.87], [5.94, 7.15, 23.3], [8.33, 9.71, 23.29], [8.32, 7.84, 25.37], [5.94, 5.28, 25.37], [5.95, 7.52, 26.78], [8.32, 10.08, 26.78], [8.33, 8.21, 28.85], [5.94, 5.64, 28.85], [8.33, 5.31, 30.27], [5.94, 7.88, 30.27], [8.32, 8.57, 32.32], [5.95, 6.01, 32.32], [5.94, 13.71, 2.45], [8.34, 11.14, 2.45], [5.95, 10.46, 4.51], [8.33, 13.02, 4.51], [5.95, 13.35, 5.93], [8.33, 10.79, 5.93], [5.95, 15.24, 7.99], [8.34, 12.67, 7.99], [8.34, 10.44, 9.41], [5.96, 13.0, 9.41], [8.34, 12.32, 11.48], [5.96, 14.89, 11.48], [8.34, 15.23, 12.92], [5.96, 12.65, 12.88], [8.31, 11.96, 14.97], [5.95, 14.5, 14.95], [5.9, 12.26, 16.46], [8.3, 14.88, 16.43], [5.9, 14.8, 18.4], [8.31, 12.25, 18.41], [5.79, 11.94, 19.75], [8.29, 14.48, 19.85], [5.91, 15.16, 21.87], [8.3, 12.59, 21.86], [5.94, 12.27, 23.3], [8.31, 14.84, 23.3], [8.32, 12.96, 25.36], [5.94, 10.4, 25.36], [5.95, 12.64, 26.78], [8.32, 15.21, 26.78], [8.33, 13.34, 28.85], [5.94, 10.77, 28.85], [8.33, 10.44, 30.27], [5.95, 13.01, 30.27], [8.32, 13.7, 32.33], [5.95, 11.14, 32.32]]}, "run_times": ["search for forms and paths on the learned potential PET-MAD (399 atoms): 7,478 s on 16 vCPUs (Intel Xeon).", "r²SCAN relaxations of forms, paths and saddles in the DFT code, 17 runs (399 atoms): 218 to 1,161 s each on 16 vCPUs (AMD EPYC, AMD EPYC 9755, Intel Xeon, Intel Xeon 6975P-C).", "search for forms and paths on the learned potential PET-MAD, 7 runs (269 to 399 atoms): 3 to 8,273 s each on 8 vCPUs (AMD EPYC, Intel Xeon).", "r²SCAN single point, with a search for lower electronic states, in the DFT code, 11 runs (399 atoms): 19 to 30 s each on one H100.", "HSE06 stresses of the perfect crystal, for its lattice, in the DFT code (10 atoms): 20 s on 16 vCPUs (AMD EPYC).", "HSE06 single point, with a search for lower electronic states, in the DFT code, 5 runs (269 to 399 atoms): 30 to 66 s each on one H100.", "r²SCAN electronic permittivity of the perfect crystal (10 atoms): 19 s on 16 vCPUs (AMD EPYC).", "DD-PBE0 stresses of the perfect crystal, for its lattice, in the DFT code (10 atoms): 20 s on 16 vCPUs (AMD EPYC).", "DD-PBE0 single point, with a search for lower electronic states, in the DFT code, 5 runs (269 to 399 atoms): 45 to 98 s each on one H100.", "PBEsol stresses of the perfect crystal, for its lattice, in the DFT code (10 atoms): 5 s on 16 vCPUs (AMD EPYC).", "PBEsol single point, with a search for lower electronic states, in the DFT code, 4 runs (399 atoms): 17 to 24 s each on one H100.", "r²SCAN single point, with a search for lower electronic states, in the DFT code (400 atoms): 360 s on 16 vCPUs (AMD EPYC).", "HSE06 single point, with a search for lower electronic states, in the DFT code, 3 runs (269 to 400 atoms): 27 to 50 s each on one H200.", "DD-PBE0 single point, with a search for lower electronic states, in the DFT code, 3 runs (269 to 400 atoms): 40 to 86 s each on one H200.", "PBEsol single point, with a search for lower electronic states, in the DFT code (400 atoms): 411 s on 16 vCPUs (AMD EPYC).", "r²SCAN band edges of the perfect crystal (10 atoms): 4 s on 16 vCPUs (AMD EPYC).", "HSE06 band edges of the perfect crystal (10 atoms): 11 s on 16 vCPUs (AMD EPYC).", "DD-PBE0 band edges of the perfect crystal (10 atoms): 11 s on 16 vCPUs (AMD EPYC).", "PBEsol band edges of the perfect crystal (10 atoms): 4 s on 16 vCPUs (AMD EPYC).", "r²SCAN relaxations of forms, paths and saddles in the DFT code, 8 runs (269 atoms): 195 to 934 s each on 8 vCPUs (AMD EPYC).", "r²SCAN single point, with a search for lower electronic states, in the DFT code, 8 runs (269 to 270 atoms): 257 to 462 s each on 8 vCPUs (AMD EPYC, Intel Xeon).", "PBEsol single point, with a search for lower electronic states, in the DFT code, 3 runs (269 to 270 atoms): 216 to 337 s each on 8 vCPUs (AMD EPYC)."]}